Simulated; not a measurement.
{"series": "Guests at the Σ5 (310)[001] symmetric tilt boundary of Al (fcc)", "what_changes": "the guest", "about": "These values are gathered from the members' own records, and the series may have further members that aren't given here. A pair of members is compared in the methods that have both. The methods disagree on it if two put it in opposite orders, each by more than any stated margin, and it's otherwise too close to tell if one is within that margin. Signs are counted likewise. A percentage is null where the mean size is within the margin. Agreement between methods doesn't show that they're right.", "quantities": [{"quantity": "segregation energy, in eV: the guest's lowest form at the boundary less its lowest in the bulk, so negative where it's bound", "methods_and_checks": ["r²SCAN relaxations, from a learned potential's search, with the other methods as single points on those structures, scaled to their own lattices. They're at 0 K, with one guest in a small periodic cell. In our tests on 14 cases in metals, twice the area moved the lowest segregation energy by 0.04 eV on average (6% of the mean size, and at most 0.20 eV), and the change in the work of separation by 0.05 eV on average (5% of the mean size, and at most 0.39 eV). Harder searches on other potentials found a form over 0.05 eV lower, in the bulk or at the boundary, in none of 40 random cases, and on the faces in 1 of 40. This sort missed its lab check, of segregation energies in metals. Differences between guests' enthalpies in one metal were off by 0.43 eV, or 139% of their measured size. The median of three of our higher-energy boundaries stood for a polycrystal. Ours is the lowest site's energy at 0 K, while a measurement is made hot, and averages over many sites."], "members": [{"member": "H", "r²SCAN": -0.37, "PBEsol": -0.27, "RPBE": -0.28}, {"member": "O", "r²SCAN": -0.2, "PBEsol": -0.13, "RPBE": -0.13}, {"member": "F", "r²SCAN": -0.71, "PBEsol": -0.55, "RPBE": -0.56}, {"member": "Mg", "r²SCAN": -0.59, "PBEsol": -0.49, "RPBE": -0.49}, {"member": "Si", "r²SCAN": -0.29, "PBEsol": -0.21, "RPBE": -0.21}, {"member": "Ti", "note": "In our tests transition metals in aluminium still felt their images in cells of this size, so the values may be off by about 0.1 eV, which can be all of a weak binding.", "r²SCAN": -0.12, "PBEsol": -0.08, "RPBE": -0.09}, {"member": "Ni", "note": "In our tests transition metals in aluminium still felt their images in cells of this size, so the values may be off by about 0.1 eV, which can be all of a weak binding.", "r²SCAN": -0.93, "PBEsol": -0.97, "RPBE": -0.81}, {"member": "Cu", "r²SCAN": -0.45, "PBEsol": -0.5, "RPBE": -0.35}, {"member": "Zn", "r²SCAN": -0.19, "PBEsol": -0.15, "RPBE": -0.13}, {"member": "Ga", "r²SCAN": -0.26, "PBEsol": -0.18, "RPBE": -0.17}, {"member": "Zr", "note": "In our tests transition metals in aluminium still felt their images in cells of this size, so the values may be off by about 0.1 eV, which can be all of a weak binding.", "r²SCAN": -0.72, "PBEsol": -0.37, "RPBE": -0.37}], "agreement": {"margin": 0.05, "all methods": {"on_each_member's_sign": {"agree": 11, "disagree": 0}, "on_each_pair's_order": {"agree": 44, "disagree": 2, "too_close_to_tell": 9}}, "PBEsol against r²SCAN": {"on_each_member's_sign": {"agree": 11, "disagree": 0}, "on_each_pair's_order": {"agree": 45, "disagree": 2, "too_close_to_tell": 8}, "mean_difference": 0.0845, "mean_absolute_difference_as_percent_of_the_mean_size": 23.0, "mean_absolute_difference_in_changes_between_members_as_percent_of_their_mean_size": 36.5}, "RPBE against r²SCAN": {"on_each_member's_sign": {"agree": 11, "disagree": 0}, "on_each_pair's_order": {"agree": 46, "disagree": 1, "too_close_to_tell": 8}, "mean_difference": 0.113, "mean_absolute_difference_as_percent_of_the_mean_size": 25.7, "mean_absolute_difference_in_changes_between_members_as_percent_of_their_mean_size": 25.4}}}, {"quantity": "change in the ideal work of separation, in eV for each guest, when the boundary is parted into two free faces, with the guest in its lowest form on or just under either face", "methods_and_checks": ["r²SCAN relaxations, from a learned potential's search, with the other methods as single points on those structures, scaled to their own lattices. They're at 0 K, with one guest in a small periodic cell. In our tests on 14 cases in metals, twice the area moved the lowest segregation energy by 0.04 eV on average (6% of the mean size, and at most 0.20 eV), and the change in the work of separation by 0.05 eV on average (5% of the mean size, and at most 0.39 eV). Harder searches on other potentials found a form over 0.05 eV lower, in the bulk or at the boundary, in none of 40 random cases, and on the faces in 1 of 40. This sort passed its lab check, of the sign of a guest's effect on cohesion in metals. Most of those measurements are loose, and the size of the change is unchecked."], "members": [{"member": "H", "r²SCAN": -0.56, "PBEsol": -0.4, "RPBE": -0.57}, {"member": "O", "r²SCAN": -0.32, "PBEsol": -0.32, "RPBE": -0.44}, {"member": "F", "r²SCAN": -1.38, "PBEsol": -1.41, "RPBE": -1.53}, {"member": "Mg", "r²SCAN": 0.21, "PBEsol": 0.1, "RPBE": 0.18}, {"member": "Si", "r²SCAN": -0.25, "PBEsol": -0.17, "RPBE": -0.24}, {"member": "Ti", "note": "In our tests transition metals in aluminium still felt their images in cells of this size, so the values may be off by about 0.1 eV, which can be all of a weak binding.", "r²SCAN": 0.09, "PBEsol": 0.14, "RPBE": 0.15}, {"member": "Ni", "note": "In our tests transition metals in aluminium still felt their images in cells of this size, so the values may be off by about 0.1 eV, which can be all of a weak binding.", "r²SCAN": 0.77, "PBEsol": 0.74, "RPBE": 0.66}, {"member": "Cu", "r²SCAN": 0.3, "PBEsol": 0.33, "RPBE": 0.17}, {"member": "Zn", "r²SCAN": -0.12, "PBEsol": -0.13, "RPBE": -0.23}, {"member": "Ga", "r²SCAN": -0.31, "PBEsol": -0.29, "RPBE": -0.39}, {"member": "Zr", "note": "In our tests transition metals in aluminium still felt their images in cells of this size, so the values may be off by about 0.1 eV, which can be all of a weak binding.", "r²SCAN": 0.88, "PBEsol": 0.66, "RPBE": 0.65}], "agreement": {"margin": 0.05, "all methods": {"on_each_member's_sign": {"agree": 11, "disagree": 0}, "on_each_pair's_order": {"agree": 49, "disagree": 1, "too_close_to_tell": 5}}, "PBEsol against r²SCAN": {"on_each_member's_sign": {"agree": 11, "disagree": 0}, "on_each_pair's_order": {"agree": 51, "disagree": 1, "too_close_to_tell": 3}, "mean_difference": -0.00545, "mean_absolute_difference_as_percent_of_the_mean_size": 14.3, "mean_absolute_difference_in_changes_between_members_as_percent_of_their_mean_size": 15.4}, "RPBE against r²SCAN": {"on_each_member's_sign": {"agree": 11, "disagree": 0}, "on_each_pair's_order": {"agree": 49, "disagree": 0, "too_close_to_tell": 6}, "mean_difference": -0.0818, "mean_absolute_difference_as_percent_of_the_mean_size": 20.0, "mean_absolute_difference_in_changes_between_members_as_percent_of_their_mean_size": 13.4}}}]}